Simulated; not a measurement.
{"reaction": "Cu(acac)2 + N2H4 → Cu(NH2NH)(acac) + Hacac", "what": "Protolysis in the gas: the NH2NH of N2H4 takes the place of acac on Cu, and that leaves with its H.", "abbreviations": {"Hacac": "acetylacetone (enol), C5H8O2", "acac": "acetylacetonate, C5H7O2"}, "about": "One reaction of two uncharged molecules in the gas. The first is a precursor for atomic layer or chemical vapour deposition, a fragment of one or the product of its earlier exchanges, and the other a co-reactant, etchant, by-product or radical that it may meet. Such reactions run where doses overlap, and are only analogues of those on a surface. The reaction was listed by rule, so the same pair may react faster in another way, and its molecules may never have been made. Each is taken as a monomer, though some, such as BH3 and many of Al's, dimerise. Formulas show which atoms are joined, and no multiple bonds.", "method": {"program": "PySCF 2.15.1, in Gaussian basis sets with density fitting. Elements beyond Kr have scalar-relativistic core potentials, and lighter ones no relativity.", "search": "The learned potential OrbMol-v2 searched each molecule's shapes, conformers and spins. It sought the path from random guesses with the bonds half made, and by drawing the free molecules together, and followed each saddle down on both sides. Isomers of one complex are taken to interconvert freely.", "structures": "The lowest few forms of each molecule and the lowest path's saddles were relaxed in ωB97X-D3(BJ), in def2-TZVP with def2-SVP on C and H. So were that path's intermediates, and the reactants' complex and the deepest one where the potential binds them by over 34 kJ/mol, in one whole spin. That functional also gave the harmonic vibrations (by finite differences), the dipoles, the Mayer bond orders and the Hirshfeld charges, whose free atoms are spherical, spin-restricted Hartree–Fock ones.", "energies": "Single points on those structures in def2-TZVPD, with no counterpoise correction. ωB97M-V is the main method, and each molecule has the spin that is lowest in it. Open shells are unrestricted, and so is a singlet saddle, pair's complex or molecule with a partly filled d shell, where ωB97X-D3(BJ) finds that lower. Those states were tested for stability only in that functional, from which the others start. The d⁰ molecules of Cr, Ru and Os were tested too, unless a doubt says otherwise, but are taken as open shells only where all four functionals prefer that by 8 kJ/mol or more, since exact exchange favours it. Other singlet molecules are restricted and untested. r²SCAN has no exact exchange, and usually puts barriers too low. Spin–orbit coupling is left out, but for the levels of free O, OH and halogen atoms, which are from separate first-order PBE0 runs in our DFT code.", "thermal_terms": "Ideal gases at 1 bar, of rigid rotors with unscaled harmonic vibrations, each in one conformer. The entropy of modes under about 100 cm⁻¹ is damped by Grimme's formula. All the methods share these terms.", "rates": "Transition-state theory from the free reactants over each saddle, with Eckart's tunnelling. That is in series with their meeting, as hard spheres 5 Å across, and with the products' parting, by detailed balance with such a meeting (or for a single product, with its falling apart at kT/h). They're forward rates, in the limit of high pressure, with any complex in a steady state. An error of 10 kJ/mol changes one eightfold at 300 °C. The shared entropies' error can be tenfold too, and isn't in the spread."}, "known_errors": ["Against measurements on small molecules, ωB97M-V missed three of our five marks. Its reaction enthalpies are off by 7 kJ/mol on average (8%) in 27 cases with no transition metal, which passed, and by 20 (24%) in 14 with one, which missed. Its 16 rates of abstraction are off threefold on average, which passed. Its 12 other rates are off twentyfold, and their changes between like cases by 106%, which missed. The worst are its only two of transition metals: Ti(NMe2)4 with NH3 is ten million times too slow, for no known reason, and Fe(CO)4 with H2, which changes spin, 20,000 times too fast. Its 20 activation energies are off by 7 kJ/mol (42%), which missed. In that order CCSD(T), which lacks that Ti case, is off by 6%, 16%, elevenfold, eightfold and 21%. Four more cases have no calculated rate. Nearly all the rates are of silanes and germanes, and none is of Mo, W, Ru, Rh or Ir, nor of an exchange between centres, a silylation, an addition to an oxo or a transfer of O.", "In 47 random cases with a rate, most of them small, a separate search from other random starts gave one over ten times higher in 1 (2%), by 300,000 times, and over ten times lower in 2.", "DFT refines only the potential's lowest saddle for a stage, unless that fails. "], "molecules": {"Cu(acac)2": {"spin": "doublet", "reacting_bonds": ["Cu–O 1.92 Å, order 0.58; summed over that group's 2 donor atoms, 1.16"], "charges_e": ["Cu +0.65"], "dipole_D": 0.0, "symmetry_number": 4}, "N2H4": {"spin": "singlet", "reacting_bonds": ["H–N 1.02 Å, order 0.99"], "dipole_D": 2.04, "symmetry_number": 2}, "Cu(NH2NH)(acac)": {"spin": "doublet", "reacting_bonds": ["Cu–N 1.90 Å, order 0.61; summed over that group's 2 donor atoms, 0.64"], "charges_e": ["Cu +0.32"], "dipole_D": 3.88, "symmetry_number": 1}, "Hacac": {"spin": "singlet", "reacting_bonds": ["H–O 1.01 Å, order 0.86"], "dipole_D": 3.23, "symmetry_number": 1}}, "reaction_enthalpy_at_298_K_kJ_mol": {"ωB97M-V": 69.8, "PW6B95-D3(BJ)": 71.3, "PBE0-D3(BJ)": 68.0, "r²SCAN-D4": 77.1, "range": "9.1 kJ/mol, 13% of their mean size", "signs": "agree"}, "of_which_zero_point_kJ_mol": -4.0, "reaction_entropy_at_298_K_J_mol_K": 45.8, "ωB97M-V_reaction_free_energy_at_1_bar_kJ_mol": {"100 °C": 52.3, "200 °C": 47.1, "300 °C": 41.8, "400 °C": 36.4}, "paths": [{"whole_spin": "doublet", "tries": 220, "path": "The lowest found. A lower one may exist.", "stages": [{"saddle_between": "the reactants' complex and the products' complex, by descents on the potential, whose saddle is like this one", "imaginary_mode_cm-1": "399i", "enthalpy_over_the_free_reactants_at_298_K_kJ_mol": {"ωB97M-V": 50.7, "PW6B95-D3(BJ)": 52.3, "PBE0-D3(BJ)": 43.0, "r²SCAN-D4": 35.9, "range": "16.4 kJ/mol, 36% of their mean size", "signs": "agree"}, "of_which_zero_point_kJ_mol": -8.1, "entropy_at_298_K_J_mol_K": -158.5, "parting": ["Cu–O 2.32 Å, order 0.13", "H–N 1.38 Å, order 0.35"], "forming": ["Cu–N 1.94 Å, order 0.63; summed over that group's 2 donor atoms, 1.06", "H–O 1.12 Å, order 0.69"], "charge_on_the_first_reactants_atoms_e": -0.12, "spin_on_them": 0.66, "structure_Å": "Cu 0.00 0.00 0.00; C -1.00 0.32 4.07; H -0.40 0.48 4.98; H -1.52 -0.65 4.15; H -1.78 1.09 4.00; C -0.18 0.34 2.81; O -0.83 0.16 1.74; C 1.21 0.55 2.90; H 1.63 0.69 3.90; C 2.10 0.64 1.81; C 3.56 0.91 2.07; H 4.15 0.08 1.65; H 3.86 1.82 1.52; H 3.79 1.03 3.13; O 1.78 0.50 0.59; C 1.71 -3.13 1.33; H 2.73 -3.53 1.40; H 1.64 -2.21 1.94; H 0.99 -3.85 1.75; C 1.29 -2.79 -0.09; O 0.16 -2.30 -0.25; C 2.20 -3.10 -1.15; H 3.09 -3.67 -0.88; C 2.03 -2.82 -2.50; C 2.98 -3.43 -3.51; H 3.49 -2.62 -4.06; H 2.39 -4.00 -4.24; H 3.72 -4.08 -3.04; O 1.13 -2.07 -3.04; N -1.33 -0.36 -1.49; H -1.55 -1.35 -1.57; H -2.04 0.23 -1.92; N 0.01 -0.13 -1.94; H 0.03 0.73 -2.47; H 0.62 -1.26 -2.45"}], "lowest_complexes_found": [{"what": "the reactants' complex", "enthalpy_over_the_free_reactants_at_298_K_kJ_mol": {"ωB97M-V": -45.9, "PW6B95-D3(BJ)": -40.1, "PBE0-D3(BJ)": -41.9, "r²SCAN-D4": -43.6, "range": "5.8 kJ/mol, 14% of their mean size", "signs": "agree"}, "entropy_at_298_K_J_mol_K": -143.4, "parting": ["Cu–O 1.94 Å, order 0.57; summed over that group's 2 donor atoms, 1.11", "H–N 1.02 Å, order 0.98"], "forming": ["Cu–N 2.36 Å, order 0.17", "H–O 2.33 Å, order 0.00"], "charge_on_the_first_reactants_atoms_e": -0.07, "spin_on_them": 1.0}]}], "rates": {"°C": [100, 200, 300, 400], "log10_rate_constant_cm3_per_molecule_and_s": {"ωB97M-V": [-21.9, -20.2, -19.1, -18.3], "PW6B95-D3(BJ)": [-22.1, -20.4, -19.2, -18.4], "PBE0-D3(BJ)": [-20.8, -19.4, -18.4, -17.7], "r²SCAN-D4": [-19.8, -18.6, -17.8, -17.1], "range": [2.3, 1.8, 1.4, 1.3]}, "ωB97M-V_log10_chance_per_collision": [-12.5, -10.9, -9.8, -9.0], "ωB97M-V_limited_at_300_°C_by": "a saddle", "ωB97M-V_tunnelling_factor_at_the_highest_saddle": [1.0, 1.0, 1.0, 1.0]}, "run_times": ["search over shapes, conformers and spins, with the learned potential OrbMol-v2 (29 atoms): 70 s on 16 vCPUs (Intel Xeon).", "ωB97X-D3(BJ) relaxations and vibrations, and single points in four functionals, in PySCF (29 atoms): 5,651 s on 16 vCPUs (AMD EPYC).", "search over shapes, conformers and spins, with the learned potential OrbMol-v2, 3 runs (6 to 20 atoms): 16 to 100 s each on 4 vCPUs (AMD EPYC).", "ωB97X-D3(BJ) relaxations and vibrations, and single points in four functionals, in PySCF (6 atoms): 35 s on 4 vCPUs (AMD EPYC).", "ωB97X-D3(BJ) relaxations and vibrations, and single points in four functionals, in PySCF, 2 runs (15 to 20 atoms): 399 to 3,182 s each on 8 vCPUs (AMD EPYC).", "search for a reaction's path, with the learned potential OrbMol-v2, 2 runs (35 atoms): 2,212 to 3,018 s each on 16 vCPUs (AMD EPYC).", "ωB97X-D3(BJ) saddle search and vibrations, and single points in four functionals, in PySCF (35 atoms): 10,119 s on 32 vCPUs (AMD EPYC).", "ωB97X-D3(BJ) relaxation of a complex, its vibrations, and single points in four functionals, in PySCF (35 atoms): 8,763 s on 32 vCPUs (AMD EPYC)."]}